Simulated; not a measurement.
{"material": "P6₃/mmc V₂AlC(10-10) on P-4m2 CdZnTe₂(100) [zincblende (110)]", "family": "metals on semiconductors and insulators", "design": {"substrate": "CdZnTe2", "film": "V2AlC", "fit": 1}, "method": "One abrupt interface between two stoichiometric slabs in vacuum, at 0 K, with the film strained to the substrate. Indices are on the axes of each space group's standard setting. Each crystal was relaxed beforehand in r²SCAN+rVV10 in VASP. The learned potential PET-MAD ranked its faces and endings, and with D3 chose the arrangement, and but for magnetic metals and some other magnets set the film's thinning and inner displacements and each slab's far face, which DFT holds as they are. r²SCAN+rVV10 in our DFT code (PAW, 480 eV, dipole correction) relaxed up to 6 Å on each side of the interface, and the same atoms of each slab alone, for up to three pairs of endings. The values are those of the pair with the highest work of separation less the cost of its two cuts, which is the potential's less what the bare slabs gain in DFT. Band edges are those of the unstrained bulk crystals in HSE06, plus any spin–orbit shift from r²SCAN in VASP, lined up by the atoms' potentials in each slab's middle, and followed to the interface along any field there.", "check_against_measurements": {"summary": "The barriers were compared with published measurements on 249 pairs, whatever face was measured and with a pair's two barriers related by its measured gap, and were 0.45 eV off for electrons and 0.53 for holes (root mean square), with the largest misses on wide gaps. Their differences between two substrates under one metal beat predicting none, though for electrons only narrowly without the gaps of over 5 eV, but those between two metals on one substrate didn't: they were 0.44 eV off against 0.38, though 70% of those measured at 0.2 eV or more had the right sign. The works were compared with those of 62 pairs, mostly from liquid drops on ceramics or glass and then raised by 28% (the median by which the solid metals' calculated surface energies exceed their liquids' measured surface tensions), and were 0.76 J/m² too high on average, most of all on nitrides, SiC and diamond, and their differences were worse than predicting none (1.04 against 0.54 J/m²). The dipole is unchecked. Where two metals' barriers were calculated to differ by 0.65 eV or more, the measured difference was typically a third of that, so a ranking of metals is the calculation's, and may not hold in real contacts. The 25 electron barriers that were calculated at 0.6 eV or less, with 1.5 eV or more for holes, were 0.5 eV too low on average. About a fifth of the library was added after this comparison: most of its magnets, ordered alloys and semimetals, every crystal of over 24 atoms, and those with Pr, Nd or a noble gas. Eleven electron barriers with those metals, seven of them Cr's, were then 0.77 eV off, or 0.43 without Cr on BN, which was 2.2 eV too low. Three more were stopped unfinished.", "properties": {"electron barrier": {"bar": "missed, with an error in a change of substrate of 0.63 eV, against a bar of 0.40 and 1.31 for predicting no change", "least_change_taken_as_resolved": "0.65 eV"}, "hole barrier": {"bar": "missed, with an error in a change of substrate of 0.80 eV, against a bar of 0.40 and 1.71 for predicting no change", "least_change_taken_as_resolved": "0.8 eV"}}, "failed": {"a barrier's change between two metals on one substrate": "an error of 0.44 eV, against a bar of 0.40 and 0.38 for predicting no change", "work of separation": "an error in a change of 1.04 J/m², against a bar of 0.45 and 0.54 for predicting no change"}}, "known_limit": "Against measurements of liquid metals on crystals with a gap, this method's works of separation did worse than predicting no change. They are those of ideal, clean faces, and can be many times the measured ones, above all on diamond, SiC and nitrides.", "warnings": ["Under this face, CdZnTe₂'s ordered cell has planes with unlike shares of Cd and Zn, where a random alloy's are alike. So its bare levels and the values belong to this ordering and ending, and needn't be the alloy's.", "CdZnTe₂ is a small ordered cell, which stands for a crystal whose mixed atoms are usually disordered. Its gap and band edges may differ from a random one's by a few tenths of an eV.", "Nothing tests how far the two crystals would react in time, or whether this interface could be grown. Other faces, endings or oxygen contents can give very different values."], "caution": "Some of these results are doubtful; see the notes after them.", "substrate": {"formula": "CdZnTe2", "space_group": "P-4m2", "lattice_lengths_A": [4.431, 4.431, 6.381], "face": "(100)", "cells_in_the_ending": 1, "outer_planes_before_relaxing": "CdTe, ZnTe at 2.2 Å", "on_the_relaxed_bare_face": "each element's outermost atom lies at a depth of 0.0 Å for Te, 0.7 Å for Cd and 2.3 Å for Zn", "hse06_gap_eV": 1.53, "r2scan_rvv10_gap_without_spin_orbit_coupling_eV": 1.36, "spin_orbit_coupling_included": true, "bare_ionisation_energy_eV": 5.32, "bare_electron_affinity_eV": 3.79}, "film": {"formula": "V2AlC", "space_group": "P6_3/mmc", "lattice_lengths_A": [2.88, 2.88, 13.097], "face": "(10-10)", "cells_in_the_ending": 1, "outer_planes_before_relaxing": "Al, V₂ at 0.8 Å, C₂ at 1.7 Å, V₂Al at 2.5 Å", "on_the_relaxed_bare_face": "each element's outermost atom lies at a depth of 0.0 Å for Al, 0.9 Å for V and 1.4 Å for C", "note": "The lattice lengths are the unstrained crystal's, and the bare levels the strained film's.", "bare_work_function_eV": 4.39}, "fit": "3 cells of V₂AlC(10-10) on 4 of CdZnTe₂(100), with [1-210] along [010], in 113.1 Å² and 200 atoms; the film is strained by +2.6% and −2.6% in the plane and +0.5% along its normal", "values": {"electron_barrier_eV": 0.72, "hole_barrier_eV": 0.81, "work_of_separation_J_per_m2": 0.92, "shortest_distance_across_A": 2.43, "interface_dipole_eV": -0.12}, "standard_errors": {}, "definitions": {"electron_barrier_eV": "The substrate's conduction edge less the Fermi level.", "hole_barrier_eV": "The Fermi level less the substrate's valence edge.", "work_of_separation_J_per_m2": "The energy to part the interface into two relaxed slabs, with the film still strained.", "shortest_distance_across_A": "The shortest distance between an atom of the substrate and one of the film.", "interface_dipole_eV": "How far joining raises the film's levels against the substrate's, from where a common vacuum level puts them."}, "search": ["the learned potential PET-MAD, with D3's dispersion, relaxed 32 placings of 2 pairs of endings, and has a work of separation of 0.96 J/m² for this one", "CdZnTe₂ ends, before relaxing and in one cell of its face, in CdTe, ZnTe at 2.2 Å", "V₂AlC ends, before relaxing and in one cell of its face, in Al, V₂ at 0.8 Å, C₂ at 1.7 Å, V₂Al at 2.5 Å", "CdZnTe₂'s indices are on its ordered cell's axes, and its (100) is the (110) face of its parent zincblende"], "other_endings": ["in the same DFT with CdZnTe₂ ending in ZnTe, CdTe at 2.2 Å, which ranks 0.10 J/m² behind: electron barrier 0.54 eV, hole barrier 0.98 eV, dipole −0.05 eV and work of separation 0.81 J/m², with a bare ionisation energy of 5.42 eV for CdZnTe₂ and C–Zn nearest across (its joined cell's furthest atom, of Zn, moved 1.49 Å; less sure, for a rearranged joined cell)"], "bonding": "shortest distance across 2.43 Å (C–Cd, the film's atom first); contacts within 1.17 times their covalent radii and 0.7 Å of both atoms' shortest: C–Cd 0.9 per nm² at 2.43 Å, V–Te 6.2 per nm² at 2.63–3.14 Å, V–Cd 6.2 per nm² at 2.76–3.18 Å, Al–Cd 2.7 per nm² at 2.80–2.90 Å, Al–Te 1.8 per nm² at 2.84–2.88 Å", "structure": {"cell_A": [[8.861, 0.0, 0.0], [0.0, 12.761, 0.0], [0.0, 0.0, 48.0]], "symbols": "Zn Te Cd Te Zn Te Cd Te Zn Te Cd Te Zn Te Cd Te Zn Te Cd Te Zn Te Cd Te Zn Te Cd Te Zn Te Cd Te Zn Te Cd Te Zn Te Cd Te Zn Te Cd Te Zn Te Cd Te Zn Te Cd Te Zn Te Cd Te Zn Te Cd Te Zn Te Cd Te Zn Te Cd Te Zn Te Cd Te Zn Te Cd Te Zn Te Cd Te Al V V C C V V Al V V Al C C V V Al V V Al C C V V Al V V Al C C V V Al V V Al C C V V Al Al V V C C V V Al V V Al C C V V Al V V Al C C V V Al V V Al C C V V Al V V Al C C V V Al Al V V C C V V Al V V Al C C V V Al V V Al C C V V Al V V Al C C V V Al V V Al C C V V Al", "substrate_atoms": 80, "positions_from_the_learned_potential_A": [[2.21, 2.78, 7.58], [8.86, 1.64, 6.8], [0.0, 0.09, 9.14], [2.21, 4.72, 9.31], [2.22, 3.19, 11.46], [0.0, 1.73, 11.46], [0.0, 0.0, 13.68], [2.22, 4.65, 13.68], [2.22, 3.19, 15.89], [0.0, 1.73, 15.89], [0.0, 0.0, 18.11], [2.22, 4.65, 18.11], [2.22, 3.19, 20.33], [0.0, 1.73, 20.33], [8.8, 0.1, 22.63], [2.2, 4.59, 22.54], [2.26, 2.99, 24.63], [8.81, 1.63, 25.04], [0.28, 12.57, 27.16], [1.99, 4.45, 26.84], [2.21, 9.16, 7.58], [8.86, 8.03, 6.8], [0.0, 6.47, 9.14], [2.21, 11.1, 9.31], [2.22, 9.57, 11.46], [0.0, 8.11, 11.46], [0.0, 6.38, 13.68], [2.22, 11.03, 13.68], [2.22, 9.57, 15.89], [0.0, 8.11, 15.89], [0.0, 6.38, 18.11], [2.22, 11.03, 18.11], [2.22, 9.57, 20.33], [0.0, 8.11, 20.33], [8.85, 6.32, 22.47], [2.24, 11.25, 22.4], [2.35, 9.68, 24.44], [0.11, 8.29, 24.51], [0.08, 6.6, 26.65], [2.88, 11.06, 26.71], [6.64, 2.78, 7.58], [4.43, 1.64, 6.8], [4.43, 0.09, 9.14], [6.65, 4.72, 9.31], [6.65, 3.19, 11.46], [4.43, 1.73, 11.46], [4.43, 0.0, 13.68], [6.65, 4.65, 13.68], [6.65, 3.19, 15.89], [4.43, 1.73, 15.89], [4.43, 0.0, 18.11], [6.65, 4.65, 18.11], [6.65, 3.19, 20.33], [4.43, 1.73, 20.33], [4.47, 0.24, 22.72], [6.7, 4.53, 22.63], [6.51, 3.18, 24.99], [4.42, 1.61, 25.17], [2.86, 2.43, 28.9], [6.41, 5.25, 26.82], [6.64, 9.16, 7.58], [4.43, 8.03, 6.8], [4.43, 6.47, 9.14], [6.65, 11.1, 9.31], [6.65, 9.57, 11.46], [4.43, 8.11, 11.46], [4.43, 6.38, 13.68], [6.65, 11.03, 13.68], [6.65, 9.57, 15.89], [4.43, 8.11, 15.89], [4.43, 6.38, 18.11], [6.65, 11.03, 18.11], [6.65, 9.57, 20.33], [4.43, 8.11, 20.33], [4.49, 6.19, 22.37], [6.6, 11.12, 22.48], [6.65, 9.54, 24.57], [4.43, 8.12, 24.41], [3.79, 6.59, 26.59], [6.49, 11.08, 26.75], [0.32, 2.4, 41.2], [1.8, 4.57, 40.43], [1.8, 0.23, 40.44], [0.32, 11.78, 39.92], [0.32, 5.79, 39.92], [1.79, 6.74, 38.97], [1.79, 10.83, 38.97], [1.79, 2.4, 38.91], [0.32, 4.54, 38.18], [0.32, 0.27, 38.18], [0.32, 8.79, 38.11], [1.79, 11.92, 37.32], [1.79, 5.65, 37.32], [0.31, 6.71, 36.47], [0.32, 10.86, 36.47], [0.31, 2.4, 36.49], [1.79, 4.51, 35.69], [1.79, 0.3, 35.68], [1.79, 8.79, 35.66], [0.31, 11.98, 34.83], [0.31, 5.6, 34.83], [1.79, 6.69, 33.98], [1.79, 10.89, 33.98], [1.79, 2.4, 34.01], [0.32, 4.49, 33.2], [0.32, 0.31, 33.18], [0.32, 8.78, 33.19], [1.79, 12.02, 32.31], [1.79, 5.57, 32.34], [3.28, 6.65, 31.47], [3.27, 10.92, 31.47], [3.29, 2.39, 31.63], [1.79, 4.46, 30.72], [1.8, 0.37, 30.64], [1.82, 8.76, 30.79], [0.31, 12.16, 29.71], [0.3, 5.4, 29.77], [1.82, 6.49, 29.02], [1.77, 10.93, 29.13], [0.3, 8.72, 28.57], [3.27, 2.4, 41.2], [4.75, 4.57, 40.43], [4.75, 0.23, 40.44], [3.27, 11.78, 39.92], [3.27, 5.79, 39.92], [4.75, 6.74, 38.97], [4.75, 10.83, 38.97], [4.75, 2.4, 38.91], [3.27, 4.54, 38.18], [3.27, 0.27, 38.18], [3.27, 8.79, 38.11], [4.75, 11.92, 37.32], [4.75, 5.65, 37.32], [3.27, 6.71, 36.47], [3.27, 10.86, 36.47], [3.27, 2.4, 36.49], [4.75, 4.51, 35.69], [4.74, 0.3, 35.68], [4.75, 8.79, 35.66], [3.27, 11.98, 34.83], [3.27, 5.6, 34.83], [4.75, 6.69, 33.98], [4.74, 10.89, 33.98], [4.75, 2.4, 34.02], [3.27, 4.49, 33.2], [3.27, 0.31, 33.18], [3.27, 8.78, 33.19], [4.74, 12.02, 32.31], [4.74, 5.55, 32.35], [6.22, 6.67, 31.5], [6.22, 10.9, 31.45], [6.23, 2.38, 31.55], [4.74, 4.42, 30.73], [4.74, 0.35, 30.64], [4.71, 8.8, 30.79], [3.27, 12.1, 29.75], [3.31, 5.42, 29.78], [4.83, 6.55, 29.17], [4.73, 11.03, 28.93], [3.27, 8.71, 28.46], [6.22, 2.4, 41.2], [7.7, 4.57, 40.43], [7.7, 0.23, 40.44], [6.22, 11.78, 39.92], [6.22, 5.79, 39.92], [7.7, 6.74, 38.97], [7.7, 10.83, 38.97], [7.7, 2.4, 38.91], [6.22, 4.54, 38.18], [6.22, 0.27, 38.18], [6.22, 8.79, 38.11], [7.7, 11.92, 37.32], [7.7, 5.65, 37.32], [6.22, 6.71, 36.47], [6.22, 10.86, 36.47], [6.22, 2.4, 36.49], [7.7, 4.51, 35.69], [7.7, 0.3, 35.68], [7.7, 8.79, 35.66], [6.22, 11.98, 34.83], [6.22, 5.6, 34.83], [7.7, 6.69, 33.98], [7.7, 10.89, 33.97], [7.7, 2.4, 34.01], [6.22, 4.48, 33.2], [6.22, 0.31, 33.18], [6.22, 8.79, 33.2], [7.69, 12.01, 32.32], [7.71, 5.56, 32.35], [0.32, 6.66, 31.45], [0.32, 10.91, 31.47], [0.31, 2.39, 31.55], [7.71, 4.44, 30.75], [7.69, 0.34, 30.67], [7.7, 8.77, 30.83], [6.2, 12.13, 29.75], [6.23, 5.38, 29.88], [7.66, 6.52, 29.14], [7.7, 10.95, 29.14], [6.23, 8.77, 28.58]], "relaxed_positions_A": [[2.21, 2.78, 7.58], [8.86, 1.64, 6.8], [0.0, 0.09, 9.14], [2.21, 4.72, 9.31], [2.22, 3.19, 11.46], [0.0, 1.73, 11.46], [0.0, 0.0, 13.68], [2.22, 4.65, 13.68], [2.22, 3.19, 15.89], [0.0, 1.73, 15.89], [0.0, 0.0, 18.11], [2.22, 4.65, 18.11], [2.22, 3.19, 20.33], [0.0, 1.73, 20.33], [8.8, 0.1, 22.66], [2.2, 4.58, 22.54], [2.22, 2.95, 24.63], [8.8, 1.6, 25.09], [0.74, 13.15, 27.61], [1.93, 4.5, 26.8], [2.21, 9.16, 7.58], [8.86, 8.03, 6.8], [0.0, 6.47, 9.14], [2.21, 11.1, 9.31], [2.22, 9.57, 11.46], [0.0, 8.11, 11.46], [0.0, 6.38, 13.68], [2.22, 11.03, 13.68], [2.22, 9.57, 15.89], [0.0, 8.11, 15.89], [0.0, 6.38, 18.11], [2.22, 11.03, 18.11], [2.22, 9.57, 20.33], [0.0, 8.11, 20.33], [8.85, 6.32, 22.49], [2.24, 11.25, 22.41], [2.37, 9.67, 24.46], [0.11, 8.29, 24.52], [-0.02, 6.59, 26.68], [2.91, 11.02, 26.76], [6.64, 2.78, 7.58], [4.43, 1.64, 6.8], [4.43, 0.09, 9.14], [6.65, 4.72, 9.31], [6.65, 3.19, 11.46], [4.43, 1.73, 11.46], [4.43, 0.0, 13.68], [6.65, 4.65, 13.68], [6.65, 3.19, 15.89], [4.43, 1.73, 15.89], [4.43, 0.0, 18.11], [6.65, 4.65, 18.11], [6.65, 3.19, 20.33], [4.43, 1.73, 20.33], [4.47, 0.23, 22.73], [6.71, 4.52, 22.62], [6.52, 3.16, 24.98], [4.4, 1.6, 25.16], [2.39, 2.41, 28.77], [6.38, 5.11, 26.89], [6.64, 9.16, 7.58], [4.43, 8.03, 6.8], [4.43, 6.47, 9.14], [6.65, 11.1, 9.31], [6.65, 9.57, 11.46], [4.43, 8.11, 11.46], [4.43, 6.38, 13.68], [6.65, 11.03, 13.68], [6.65, 9.57, 15.89], [4.43, 8.11, 15.89], [4.43, 6.38, 18.11], [6.65, 11.03, 18.11], [6.65, 9.57, 20.33], [4.43, 8.11, 20.33], [4.49, 6.17, 22.37], [6.6, 11.13, 22.48], [6.65, 9.55, 24.58], [4.45, 8.09, 24.42], [3.84, 6.56, 26.62], [6.55, 11.05, 26.79], [0.31, 2.4, 41.23], [1.8, 4.58, 40.46], [1.8, 0.24, 40.46], [0.32, 11.78, 39.94], [0.32, 5.79, 39.94], [1.79, 6.74, 38.99], [1.79, 10.83, 38.99], [1.79, 2.41, 38.93], [0.32, 4.54, 38.2], [0.31, 0.27, 38.21], [0.32, 8.79, 38.14], [1.79, 11.92, 37.35], [1.79, 5.65, 37.35], [0.31, 6.71, 36.49], [0.31, 10.86, 36.5], [0.31, 2.41, 36.51], [1.79, 4.51, 35.71], [1.79, 0.31, 35.71], [1.79, 8.79, 35.68], [0.31, 11.98, 34.86], [0.31, 5.6, 34.86], [1.79, 6.69, 34.0], [1.79, 10.89, 34.0], [1.79, 2.4, 34.01], [0.32, 4.49, 33.22], [0.32, 0.31, 33.19], [0.32, 8.79, 33.21], [1.79, 12.02, 32.32], [1.79, 5.58, 32.36], [3.27, 6.68, 31.5], [3.26, 10.91, 31.49], [3.3, 2.4, 31.53], [1.8, 4.51, 30.73], [1.79, 0.34, 30.57], [1.79, 8.76, 30.77], [0.29, 12.06, 29.74], [0.3, 5.44, 29.78], [1.81, 6.53, 29.07], [1.78, 10.87, 29.16], [0.3, 8.75, 28.43], [3.27, 2.4, 41.23], [4.75, 4.58, 40.46], [4.75, 0.24, 40.46], [3.27, 11.78, 39.94], [3.27, 5.79, 39.94], [4.75, 6.74, 38.99], [4.75, 10.83, 38.99], [4.74, 2.41, 38.93], [3.27, 4.54, 38.2], [3.27, 0.27, 38.21], [3.27, 8.79, 38.14], [4.74, 11.92, 37.35], [4.74, 5.65, 37.35], [3.27, 6.71, 36.49], [3.27, 10.86, 36.5], [3.27, 2.41, 36.51], [4.75, 4.51, 35.71], [4.74, 0.31, 35.71], [4.74, 8.79, 35.68], [3.27, 11.98, 34.86], [3.27, 5.6, 34.86], [4.74, 6.69, 34.01], [4.74, 10.9, 33.99], [4.75, 2.4, 34.01], [3.26, 4.49, 33.22], [3.26, 0.31, 33.19], [3.27, 8.79, 33.2], [4.74, 12.01, 32.34], [4.74, 5.57, 32.37], [6.22, 6.68, 31.55], [6.21, 10.91, 31.49], [6.23, 2.39, 31.49], [4.73, 4.48, 30.73], [4.74, 0.29, 30.66], [4.76, 8.83, 30.73], [3.29, 12.06, 29.78], [3.3, 5.45, 29.78], [4.84, 6.6, 29.19], [4.73, 10.97, 28.94], [3.28, 8.69, 28.41], [6.22, 2.4, 41.23], [7.7, 4.58, 40.46], [7.7, 0.24, 40.46], [6.22, 11.78, 39.94], [6.22, 5.79, 39.94], [7.7, 6.74, 38.99], [7.7, 10.83, 38.99], [7.7, 2.41, 38.93], [6.22, 4.54, 38.2], [6.22, 0.27, 38.21], [6.22, 8.79, 38.14], [7.7, 11.92, 37.35], [7.7, 5.65, 37.35], [6.22, 6.71, 36.49], [6.22, 10.86, 36.5], [6.22, 2.41, 36.51], [7.7, 4.51, 35.71], [7.7, 0.31, 35.71], [7.7, 8.79, 35.68], [6.22, 11.98, 34.86], [6.22, 5.6, 34.86], [7.7, 6.69, 34.01], [7.7, 10.89, 33.99], [7.7, 2.4, 34.0], [6.22, 4.49, 33.22], [6.21, 0.31, 33.2], [6.21, 8.8, 33.21], [7.69, 12.0, 32.34], [7.71, 5.58, 32.38], [0.31, 6.67, 31.51], [0.32, 10.91, 31.52], [0.3, 2.4, 31.49], [7.71, 4.48, 30.74], [7.69, 0.3, 30.68], [7.69, 8.78, 30.79], [6.21, 12.11, 29.76], [6.23, 5.42, 29.89], [7.64, 6.58, 29.17], [7.7, 10.89, 29.15], [6.24, 8.71, 28.36]], "largest_force_eV_per_A": 0.055}, "notes_on_the_results": {"warnings": ["The joined cell has rearranged, moving an atom of Cd in CdZnTe₂ by 3.6 Å, and another search could end elsewhere.", "The crystals have begun to react or mix, and the values include that. These atoms have lost at least half of their shortest bonds to their own crystal, and are bonded to the other: 1 Cd of CdZnTe₂ (from Te to V) and 1 Te of CdZnTe₂ (from Cd to V)."]}, "run_times": ["structure search with the learned potential PET-MAD and D3 (200 atoms): 405 s on 16 vCPUs (AMD EPYC).", "r²SCAN+rVV10 potentials and edges of a bulk crystal in our DFT code (4 atoms): 5 s on 16 vCPUs (AMD EPYC).", "HSE06 band edges of a bulk crystal in our DFT code (4 atoms): 8 s on 16 vCPUs (AMD EPYC).", "r²SCAN+rVV10 relaxation of a slab in our DFT code, 5 runs (80 to 200 atoms): 67 to 1,005 s each on 16 vCPUs (AMD EPYC).", "r²SCAN+rVV10 single point of a slab in our DFT code, 2 runs (200 atoms): 441 to 521 s each on 60 vCPUs (Intel Xeon).", "r²SCAN+rVV10 single point of a slab in our DFT code, 3 runs (80 to 120 atoms): 125 to 210 s each on 16 vCPUs (AMD EPYC)."]}